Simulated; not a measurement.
{"material": "Fm-3m K₂PdCl₆(100) on I4/mmm Ba₃In₂O₆(001)", "family": "junctions of semiconductors and insulators", "design": {"substrate": "Ba3In2O6", "film": "K2PdCl6", "fit": 1}, "method": "One abrupt interface between two stoichiometric slabs in vacuum, at 0 K, with the film strained to the substrate. Indices are on the axes of each space group's standard setting. Each crystal was relaxed beforehand in r²SCAN+rVV10 in VASP. The learned potential PET-MAD ranked its faces and endings, and with D3 chose the arrangement, and but for magnetic metals and some other magnets set the film's thinning and inner displacements and each slab's far face, which DFT holds as they are. r²SCAN+rVV10 in our DFT code (PAW, 480 eV, dipole correction) relaxed up to 6 Å on each side of the interface, and the same atoms of each slab alone, for up to three pairs of endings. The values are those of the pair with the highest work of separation less the cost of its two cuts, which is the potential's less what the bare slabs gain in DFT. Band edges are those of the unstrained bulk crystals in HSE06, plus any spin–orbit shift from r²SCAN in VASP, lined up by the atoms' potentials in each slab's middle, and followed to the interface along any field there.", "check_against_measurements": {"summary": "The valence offsets were compared with published measurements on 103 pairs, whatever face was measured, and the conduction offsets on 40, many of them derived from measured gaps. They were 0.91 and 0.93 eV off (root mean square). Half of the valence offsets were within 0.38 eV, but 19 missed by over 1 eV, and the worst by 3.9 eV. Sorted afterwards, those with a face that is said to be made neutral by a partly filled plane, or with a warning of a field, did no better than predicting no change, and those with a gap of over 6 eV were about 1.2 eV off. The work and the dipole are unchecked. About a fifth of the library was added after this comparison: most of its magnets, ordered alloys and semimetals, every crystal of over 24 atoms, and those with Pr, Nd or a noble gas.", "properties": {"valence offset": {"bar": "missed, with a mean error in a change of 0.92 eV, against a bar of 0.35 and 1.76 for predicting no change", "least_change_taken_as_resolved": "0.95 eV"}, "conduction offset": {"bar": "missed, with a mean error in a change of 0.70 eV, against a bar of 0.35 and 1.42 for predicting no change", "least_change_taken_as_resolved": "0.95 eV"}}}, "known_limit": "Our DFT code often warns that a k-mesh, which is shifted off Γ, lacks the crystal's symmetry. For 107 bulk crystals with that warning, the HSE06 gaps were within 0.1 eV of VASP's. Its effect on the slabs is untested.", "warnings": ["Nothing tests how far the two crystals would react in time, or whether this interface could be grown. Other faces, endings or oxygen contents can give very different values."], "caution": "Some of these results are doubtful; see the notes after them.", "substrate": {"formula": "Ba3In2O6", "space_group": "I4/mmm", "lattice_lengths_A": [4.193, 4.193, 21.545], "face": "(001)", "cells_in_the_ending": 1, "outer_planes_before_relaxing": "O, Ba at 0.3 Å, In at 2.1 Å, O₂ at 2.5 Å", "on_the_relaxed_bare_face": "each element's outermost atom lies at a depth of 0.0 Å for O, 0.3 Å for Ba and 2.1 Å for In", "hse06_gap_eV": 2.12, "r2scan_rvv10_gap_without_spin_orbit_coupling_eV": 1.33, "spin_orbit_coupling_included": true, "bare_ionisation_energy_eV": 5.06, "bare_electron_affinity_eV": 2.94}, "film": {"formula": "K2PdCl6", "space_group": "Fm-3m", "lattice_lengths_A": [9.62, 9.62, 9.62], "face": "(100)", "cells_in_the_ending": 1, "outer_planes_before_relaxing": "KCl, PdCl₄ at 2.4 Å (the cut goes through a plane of K₂Cl₂, and leaves it partly filled, with KCl)", "on_the_relaxed_bare_face": "each element's outermost atom lies at a depth of 0.0 Å for Cl, 0.4 Å for K and 2.3 Å for Pd", "note": "The lattice lengths are the unstrained crystal's, and the bare levels the strained film's.", "hse06_gap_eV": 2.14, "r2scan_rvv10_gap_without_spin_orbit_coupling_eV": 1.23, "spin_orbit_coupling_included": true, "bare_ionisation_energy_eV": 6.63, "bare_electron_affinity_eV": 4.49}, "fit": "2 cells of K₂PdCl₆(100) on 5 of Ba₃In₂O₆(001), with [010] along [2-10], in 87.9 Å² and 255 atoms; the film is strained by −2.5% and −2.5% in the plane and +2.6% along its normal", "values": {"valence_offset_eV": -1.18, "conduction_offset_eV": -1.16, "work_of_separation_J_per_m2": 0.31, "shortest_distance_across_A": 2.67, "interface_dipole_eV": 0.38, "alignment": "staggered (type II), with the lower conduction edge in K₂PdCl₆ and the higher valence edge in Ba₃In₂O₆"}, "standard_errors": {}, "definitions": {"valence_offset_eV": "The film's valence edge less the substrate's.", "conduction_offset_eV": "The film's conduction edge less the substrate's.", "work_of_separation_J_per_m2": "The energy to part the interface into two relaxed slabs, with the film still strained.", "shortest_distance_across_A": "The shortest distance between an atom of the substrate and one of the film.", "interface_dipole_eV": "How far joining raises the film's levels against the substrate's, from where a common vacuum level puts them."}, "search": ["the learned potential PET-MAD, with D3's dispersion, relaxed 32 placings, and has a work of separation of 0.35 J/m² for this one", "Ba₃In₂O₆ ends, before relaxing and in one cell of its face, in O, Ba at 0.3 Å, In at 2.1 Å, O₂ at 2.5 Å", "K₂PdCl₆ ends, before relaxing and in one cell of its face, in KCl, PdCl₄ at 2.4 Å (the cut goes through a plane of K₂Cl₂, and leaves it partly filled, with KCl)"], "other_endings": [], "bonding": "shortest distance across 2.67 Å (K–O, the film's atom first); contacts within 1.17 times their covalent radii and 0.7 Å of both atoms' shortest: K–O 2.3 per nm² at 2.67–2.71 Å, Cl–Ba 4.6 per nm² at 3.34–3.43 Å", "structure": {"cell_A": [[4.193, 8.385, 0.0], [-8.385, 4.193, 0.0], [0.0, 0.0, 71.68]], "symbols": "O Ba In O O Ba O O In Ba O O Ba In O O Ba O O In Ba O O Ba In O O Ba O O In Ba O O Ba In O O Ba O O In Ba O O Ba In O O Ba O O In Ba O O Ba In O O Ba O O In Ba O O Ba In O O Ba O O In Ba O O Ba In O O Ba O O In Ba O O Ba In O O Ba O O In Ba O O Ba In O O Ba O O In Ba O O Ba In O O Ba O O In Ba O O Ba In O O Ba O O In Ba O O Ba In O O Ba O O In Ba O O Ba In O O Ba O O In Ba O O Ba In O O Ba O O In Ba O K Cl Pd Cl Cl Cl Cl Cl K K Cl Pd Cl Cl Cl Cl Cl K K Cl Pd Cl Cl Cl Cl Cl K K Cl Pd Cl Cl Cl Cl Cl K K Cl Pd Cl Cl Cl Cl Cl K K Cl Pd Cl Cl Cl Cl Cl K K Cl Pd Cl Cl Cl Cl Cl K K Cl Pd Cl Cl Cl Cl Cl K K Cl Pd Cl Cl Cl Cl Cl K K Cl Pd Cl Cl Cl Cl Cl K", "substrate_atoms": 165, "positions_from_the_learned_potential_A": [[-2.1, 6.29, 7.36], [-4.19, 4.19, 7.68], [-2.1, 6.29, 9.42], [-2.1, 4.19, 9.82], [-4.19, 6.29, 9.82], [-4.19, 4.19, 11.63], [-2.1, 4.19, 13.44], [-4.19, 6.29, 13.44], [-2.1, 6.29, 13.84], [-4.19, 4.19, 15.58], [-2.1, 6.29, 15.92], [-4.19, 4.19, 18.13], [-2.1, 6.29, 18.47], [-0.0, 8.39, 20.21], [-4.19, 6.29, 20.6], [-2.1, 4.19, 20.6], [-2.1, 6.29, 22.41], [-4.19, 6.29, 24.22], [-2.1, 4.19, 24.22], [-4.19, 4.19, 24.61], [-2.1, 6.29, 26.36], [-0.0, 8.39, 26.69], [-2.1, 6.29, 28.9], [-4.19, 4.19, 29.24], [-2.1, 6.29, 30.98], [-2.1, 4.19, 31.38], [-4.19, 6.29, 31.38], [-4.22, 4.18, 33.21], [-2.09, 4.2, 34.88], [-4.21, 6.28, 34.95], [-2.1, 6.29, 35.34], [-0.06, 8.51, 37.07], [-2.12, 6.27, 37.4], [-2.1, 10.49, 7.36], [-4.19, 8.38, 7.68], [-2.1, 10.48, 9.42], [-2.1, 8.39, 9.82], [-4.19, 10.48, 9.82], [-4.19, 8.38, 11.63], [-2.1, 8.39, 13.44], [-4.19, 10.48, 13.44], [-2.1, 10.48, 13.84], [-4.19, 8.39, 15.58], [-2.1, 10.48, 15.92], [-4.19, 8.39, 18.13], [-2.1, 10.48, 18.47], [-4.19, 4.19, 20.21], [-4.19, 10.48, 20.6], [-2.1, 8.39, 20.6], [-2.1, 10.48, 22.41], [-4.19, 10.48, 24.22], [-2.1, 8.39, 24.22], [-4.19, 8.39, 24.61], [-2.1, 10.48, 26.36], [-4.19, 4.19, 26.69], [-2.1, 10.48, 28.9], [-4.19, 8.39, 29.24], [-2.1, 10.48, 30.98], [-2.1, 8.39, 31.38], [-4.19, 10.48, 31.38], [-4.22, 8.38, 33.23], [-2.09, 8.38, 34.91], [-4.3, 10.48, 34.9], [-2.18, 10.48, 35.36], [-4.05, 4.09, 37.17], [-2.44, 10.34, 37.39], [-6.29, 6.29, 7.36], [-4.19, 12.58, 7.68], [-6.29, 6.29, 9.42], [-6.29, 4.19, 9.82], [-0.0, 2.1, 9.82], [4.19, 8.38, 11.63], [-6.29, 4.19, 13.44], [-0.0, 2.1, 13.44], [-6.29, 6.29, 13.84], [0.0, 0.0, 15.58], [-6.29, 6.29, 15.92], [-8.39, 4.19, 18.13], [-6.29, 6.29, 18.47], [-4.19, 8.39, 20.21], [-0.0, 2.1, 20.6], [-6.29, 4.19, 20.6], [-6.29, 6.29, 22.41], [-0.0, 2.1, 24.22], [-6.29, 4.19, 24.22], [-8.39, 4.19, 24.61], [-6.29, 6.29, 26.36], [-4.19, 8.39, 26.69], [-6.29, 6.29, 28.9], [0.0, 0.0, 29.24], [-6.29, 6.29, 30.98], [-6.29, 4.19, 31.38], [-0.0, 2.1, 31.38], [-0.0, 0.01, 33.2], [-6.31, 4.15, 34.91], [0.1, 2.12, 34.95], [-6.25, 6.23, 35.56], [-4.05, 8.29, 37.39], [-6.13, 5.73, 37.57], [2.09, 6.29, 7.36], [0.0, 4.19, 7.68], [2.1, 6.29, 9.42], [2.1, 4.19, 9.82], [-0.0, 6.29, 9.82], [-0.0, 4.19, 11.63], [2.1, 4.19, 13.44], [-0.0, 6.29, 13.44], [2.1, 6.29, 13.84], [-0.0, 4.19, 15.58], [2.1, 6.29, 15.92], [0.0, 4.19, 18.13], [2.1, 6.29, 18.47], [4.19, 8.39, 20.21], [-0.0, 6.29, 20.6], [2.1, 4.19, 20.6], [2.1, 6.29, 22.41], [-0.0, 6.29, 24.22], [2.1, 4.19, 24.22], [0.0, 4.19, 24.61], [2.1, 6.29, 26.36], [4.19, 8.39, 26.69], [2.1, 6.29, 28.9], [-0.0, 4.19, 29.24], [2.1, 6.29, 30.98], [2.1, 4.19, 31.38], [-0.0, 6.29, 31.38], [0.02, 4.19, 33.23], [-6.27, 8.38, 35.59], [0.02, 6.29, 34.96], [2.08, 6.34, 35.55], [-4.17, 12.55, 37.24], [1.92, 6.86, 37.55], [-2.1, 2.1, 7.36], [0.0, 8.38, 7.68], [-2.1, 2.1, 9.42], [2.1, 8.39, 9.82], [-0.0, 10.48, 9.82], [-0.0, 8.38, 11.63], [2.1, 8.39, 13.44], [0.0, 10.48, 13.44], [-2.1, 2.1, 13.84], [-0.0, 8.39, 15.58], [-2.1, 2.1, 15.92], [0.0, 8.39, 18.13], [-2.1, 2.1, 18.47], [-0.0, 4.19, 20.21], [0.0, 10.48, 20.6], [2.1, 8.39, 20.6], [-2.1, 2.1, 22.41], [0.0, 10.48, 24.22], [2.1, 8.39, 24.22], [0.0, 8.39, 24.61], [-2.1, 2.1, 26.36], [-0.0, 4.19, 26.69], [-2.1, 2.1, 28.9], [-0.0, 8.39, 29.24], [-2.1, 2.1, 30.98], [2.1, 8.39, 31.38], [0.0, 10.48, 31.38], [0.02, 8.39, 33.19], [2.09, 8.44, 34.92], [-4.2, 2.11, 35.16], [-2.01, 2.11, 35.37], [-0.11, 4.25, 37.33], [-1.86, 2.3, 37.4], [-5.3, 5.3, 63.92], [-4.25, 2.15, 64.32], [-4.27, 2.15, 61.97], [3.06, 6.32, 61.93], [0.99, 2.17, 61.94], [-2.19, 1.13, 61.94], [-2.15, 11.55, 61.95], [-4.27, 2.15, 59.65], [-3.22, 9.49, 59.47], [-5.31, 5.29, 59.42], [-0.07, 0.05, 59.29], [-0.07, 0.05, 56.97], [0.95, 2.13, 56.96], [3.1, 6.36, 56.97], [-6.38, 3.22, 56.97], [2.04, 9.46, 56.97], [-0.07, 0.05, 54.64], [-5.31, 5.29, 54.5], [-3.22, 9.49, 54.5], [-4.26, 2.15, 54.36], [-4.27, 2.15, 52.03], [3.05, 6.32, 52.03], [1.01, 2.17, 52.03], [-2.19, 1.13, 52.03], [-2.15, 11.55, 52.03], [-4.27, 2.15, 49.71], [-3.22, 9.49, 49.57], [-5.31, 5.29, 49.56], [-0.07, 0.06, 49.42], [-0.07, 0.05, 47.1], [0.95, 2.13, 47.09], [3.1, 6.36, 47.1], [-6.38, 3.22, 47.1], [2.04, 9.46, 47.1], [-0.1, 0.06, 44.77], [-5.3, 5.27, 44.7], [-3.17, 9.47, 44.66], [-4.11, 2.18, 44.37], [-4.28, 2.14, 42.06], [3.08, 6.31, 42.23], [0.96, 2.18, 42.33], [-2.14, 1.26, 41.93], [-2.21, 11.45, 42.26], [2.04, 4.2, 39.78], [-5.7, 5.3, 40.24], [0.99, 7.39, 63.92], [2.04, 4.25, 64.32], [2.02, 4.25, 61.97], [-3.23, 4.22, 61.93], [-1.11, 8.46, 61.94], [-4.28, 7.42, 61.94], [-0.06, 5.26, 61.95], [2.02, 4.25, 59.65], [-1.12, 3.2, 59.47], [0.98, 7.39, 59.42], [-2.17, 6.34, 59.29], [-2.17, 6.34, 56.97], [-1.15, 8.42, 56.96], [-3.19, 4.27, 56.97], [-0.09, 5.32, 56.97], [-4.25, 7.36, 56.97], [-2.17, 6.34, 54.64], [0.98, 7.39, 54.5], [-1.12, 3.2, 54.5], [2.03, 4.25, 54.36], [2.02, 4.25, 52.03], [-3.24, 4.23, 52.03], [-1.09, 8.46, 52.03], [-4.29, 7.42, 52.03], [-0.05, 5.27, 52.03], [2.02, 4.25, 49.71], [-1.12, 3.2, 49.57], [0.98, 7.39, 49.56], [-2.17, 6.35, 49.42], [-2.17, 6.34, 47.1], [-1.15, 8.42, 47.09], [-3.19, 4.27, 47.1], [-0.09, 5.32, 47.1], [-4.25, 7.36, 47.1], [-2.17, 6.33, 44.76], [0.99, 7.41, 44.71], [-1.1, 3.22, 44.66], [2.05, 4.28, 44.48], [2.03, 4.24, 42.18], [-3.37, 4.27, 41.96], [-0.98, 8.39, 42.19], [-4.27, 7.43, 42.14], [-0.08, 5.21, 42.13], [-0.4, 10.47, 39.71], [1.19, 7.28, 40.21]], "relaxed_positions_A": [[-2.1, 6.29, 7.36], [-4.19, 4.19, 7.68], [-2.1, 6.29, 9.42], [-2.1, 4.19, 9.82], [-4.19, 6.29, 9.82], [-4.19, 4.19, 11.63], [-2.1, 4.19, 13.44], [-4.19, 6.29, 13.44], [-2.1, 6.29, 13.84], [-4.19, 4.19, 15.58], [-2.1, 6.29, 15.92], [-4.19, 4.19, 18.13], [-2.1, 6.29, 18.47], [0.0, 8.39, 20.21], [-4.19, 6.29, 20.6], [-2.1, 4.19, 20.6], [-2.1, 6.29, 22.41], [-4.19, 6.29, 24.22], [-2.1, 4.19, 24.22], [-4.19, 4.19, 24.61], [-2.1, 6.29, 26.36], [0.0, 8.39, 26.69], [-2.1, 6.29, 28.9], [-4.19, 4.19, 29.24], [-2.1, 6.29, 30.98], [-2.1, 4.19, 31.38], [-4.19, 6.29, 31.38], [-4.21, 4.2, 33.17], [-2.09, 4.2, 34.91], [-4.21, 6.31, 34.97], [-2.09, 6.29, 35.33], [-0.04, 8.5, 37.03], [-2.11, 6.27, 37.39], [-2.1, 10.49, 7.36], [-4.19, 8.38, 7.68], [-2.1, 10.48, 9.42], [-2.1, 8.39, 9.82], [-4.19, 10.48, 9.82], [-4.19, 8.38, 11.63], [-2.1, 8.39, 13.44], [-4.19, 10.48, 13.44], [-2.1, 10.48, 13.84], [-4.19, 8.39, 15.58], [-2.1, 10.48, 15.92], [-4.19, 8.39, 18.13], [-2.1, 10.48, 18.47], [-4.19, 4.19, 20.21], [-4.19, 10.48, 20.6], [-2.1, 8.39, 20.6], [-2.1, 10.48, 22.41], [-4.19, 10.48, 24.22], [-2.1, 8.39, 24.22], [-4.19, 8.39, 24.61], [-2.1, 10.48, 26.36], [-4.19, 4.19, 26.69], [-2.1, 10.48, 28.9], [-4.19, 8.39, 29.24], [-2.1, 10.48, 30.98], [-2.1, 8.39, 31.38], [-4.19, 10.48, 31.38], [-4.21, 8.39, 33.2], [-2.09, 8.39, 34.92], [-4.27, 10.46, 34.97], [-2.15, 10.5, 35.33], [-4.1, 4.1, 37.08], [-2.28, 10.36, 37.37], [-6.29, 6.29, 7.36], [-4.19, 12.58, 7.68], [-6.29, 6.29, 9.42], [-6.29, 4.19, 9.82], [-0.0, 2.1, 9.82], [4.19, 8.38, 11.63], [-6.29, 4.19, 13.44], [0.0, 2.1, 13.44], [-6.29, 6.29, 13.84], [0.0, 0.0, 15.58], [-6.29, 6.29, 15.92], [-8.39, 4.19, 18.13], [-6.29, 6.29, 18.47], [-4.19, 8.39, 20.21], [0.0, 2.1, 20.6], [-6.29, 4.19, 20.6], [-6.29, 6.29, 22.41], [0.0, 2.1, 24.22], [-6.29, 4.19, 24.22], [-8.39, 4.19, 24.61], [-6.29, 6.29, 26.36], [-4.19, 8.39, 26.69], [-6.29, 6.29, 28.9], [0.0, 0.0, 29.24], [-6.29, 6.29, 30.98], [-6.29, 4.19, 31.38], [0.0, 2.1, 31.38], [0.0, 0.0, 33.18], [-6.29, 4.17, 34.92], [0.08, 2.12, 34.95], [-6.26, 6.25, 35.54], [-4.04, 8.33, 37.27], [-6.16, 5.78, 37.56], [2.09, 6.29, 7.36], [0.0, 4.19, 7.68], [2.1, 6.29, 9.42], [2.1, 4.19, 9.82], [-0.0, 6.29, 9.82], [-0.0, 4.19, 11.63], [2.1, 4.19, 13.44], [0.0, 6.29, 13.44], [2.1, 6.29, 13.84], [0.0, 4.19, 15.58], [2.1, 6.29, 15.92], [0.0, 4.19, 18.13], [2.1, 6.29, 18.47], [4.19, 8.39, 20.21], [0.0, 6.29, 20.6], [2.1, 4.19, 20.6], [2.1, 6.29, 22.41], [0.0, 6.29, 24.22], [2.1, 4.19, 24.22], [0.0, 4.19, 24.61], [2.1, 6.29, 26.36], [4.19, 8.39, 26.69], [2.1, 6.29, 28.9], [0.0, 4.19, 29.24], [2.1, 6.29, 30.98], [2.1, 4.19, 31.38], [0.0, 6.29, 31.38], [0.02, 4.19, 33.2], [-6.28, 8.38, 35.56], [0.02, 6.28, 34.97], [2.08, 6.32, 35.54], [-4.22, 12.59, 37.2], [1.95, 6.81, 37.55], [-2.1, 2.1, 7.36], [0.0, 8.38, 7.68], [-2.1, 2.1, 9.42], [2.1, 8.39, 9.82], [-0.0, 10.48, 9.82], [-0.0, 8.38, 11.63], [2.1, 8.39, 13.44], [0.0, 10.48, 13.44], [-2.1, 2.1, 13.84], [0.0, 8.39, 15.58], [-2.1, 2.1, 15.92], [0.0, 8.39, 18.13], [-2.1, 2.1, 18.47], [0.0, 4.19, 20.21], [0.0, 10.48, 20.6], [2.1, 8.39, 20.6], [-2.1, 2.1, 22.41], [0.0, 10.48, 24.22], [2.1, 8.39, 24.22], [0.0, 8.39, 24.61], [-2.1, 2.1, 26.36], [0.0, 4.19, 26.69], [-2.1, 2.1, 28.9], [0.0, 8.39, 29.24], [-2.1, 2.1, 30.98], [2.1, 8.39, 31.38], [0.0, 10.48, 31.38], [0.02, 8.39, 33.17], [2.09, 8.41, 34.93], [-4.19, 2.1, 35.09], [-2.03, 2.1, 35.32], [-0.16, 4.22, 37.25], [-1.9, 2.21, 37.37], [-5.3, 5.28, 63.87], [-4.25, 2.14, 64.27], [-4.27, 2.13, 61.92], [3.06, 6.3, 61.88], [0.98, 2.16, 61.89], [-2.19, 1.12, 61.89], [-2.16, 11.54, 61.9], [-4.27, 2.13, 59.6], [-3.22, 9.47, 59.42], [-5.31, 5.28, 59.37], [-0.07, 0.04, 59.24], [-0.07, 0.04, 56.91], [0.95, 2.11, 56.91], [3.1, 6.35, 56.91], [-6.39, 3.21, 56.92], [2.04, 9.44, 56.92], [-0.07, 0.04, 54.59], [-5.31, 5.28, 54.45], [-3.22, 9.47, 54.45], [-4.26, 2.14, 54.31], [-4.27, 2.14, 51.98], [3.04, 6.31, 51.98], [1.0, 2.16, 51.98], [-2.19, 1.11, 51.98], [-2.15, 11.54, 51.98], [-4.27, 2.14, 49.65], [-3.22, 9.47, 49.52], [-5.31, 5.28, 49.51], [-0.07, 0.04, 49.37], [-0.07, 0.04, 47.05], [0.95, 2.11, 47.04], [3.1, 6.35, 47.05], [-6.39, 3.21, 47.05], [2.04, 9.44, 47.05], [-0.1, 0.04, 44.73], [-5.28, 5.25, 44.6], [-3.15, 9.47, 44.59], [-4.05, 2.17, 44.33], [-4.28, 2.15, 41.98], [3.07, 6.3, 42.18], [0.96, 2.17, 42.29], [-2.17, 1.22, 41.76], [-2.18, 11.51, 42.28], [2.01, 4.19, 39.78], [-5.66, 5.34, 40.14], [0.99, 7.38, 63.87], [2.03, 4.23, 64.27], [2.02, 4.23, 61.92], [-3.23, 4.2, 61.88], [-1.11, 8.45, 61.89], [-4.28, 7.41, 61.89], [-0.06, 5.25, 61.9], [2.02, 4.23, 59.6], [-1.12, 3.18, 59.42], [0.98, 7.37, 59.37], [-2.17, 6.33, 59.24], [-2.17, 6.33, 56.91], [-1.15, 8.4, 56.91], [-3.19, 4.25, 56.91], [-0.1, 5.3, 56.92], [-4.25, 7.35, 56.92], [-2.17, 6.33, 54.59], [0.98, 7.37, 54.45], [-1.12, 3.18, 54.45], [2.02, 4.23, 54.31], [2.02, 4.23, 51.98], [-3.24, 4.21, 51.98], [-1.09, 8.44, 51.98], [-4.29, 7.4, 51.98], [-0.05, 5.25, 51.98], [2.02, 4.23, 49.65], [-1.12, 3.18, 49.52], [0.98, 7.38, 49.51], [-2.17, 6.33, 49.37], [-2.17, 6.33, 47.05], [-1.15, 8.4, 47.04], [-3.19, 4.25, 47.05], [-0.1, 5.3, 47.05], [-4.25, 7.35, 47.05], [-2.18, 6.31, 44.72], [0.98, 7.4, 44.6], [-1.09, 3.21, 44.58], [2.06, 4.27, 44.47], [2.02, 4.23, 42.16], [-3.32, 4.25, 41.85], [-1.02, 8.41, 42.15], [-4.28, 7.41, 42.14], [-0.07, 5.23, 42.16], [-0.56, 10.49, 39.67], [1.12, 7.2, 40.11]], "largest_force_eV_per_A": 0.057}, "notes_on_the_results": {"warnings": ["K₂PdCl₆'s bare levels, and so the dipole, are those of its partly filled plane, and may be far from a real surface's. So may the line-up, where the crystals hardly bond."]}, "run_times": ["structure search with the learned potential PET-MAD and D3 (255 atoms): 482 s on 16 vCPUs (AMD EPYC).", "r²SCAN+rVV10 potentials and edges of a bulk crystal in our DFT code, 2 runs (9 to 11 atoms): 6 to 12 s each on 16 vCPUs (AMD EPYC).", "HSE06 band edges of a bulk crystal in our DFT code, 2 runs (9 to 11 atoms): 8 to 10 s each on 16 vCPUs (AMD EPYC).", "r²SCAN+rVV10 relaxation of a slab in our DFT code, 3 runs (90 to 255 atoms): 166 to 1,149 s each on 16 vCPUs (Intel Xeon).", "r²SCAN+rVV10 single point of a slab in our DFT code, 3 runs (90 to 255 atoms): 169 to 437 s each on 16 vCPUs (Intel Xeon)."]}